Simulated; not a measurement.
{"reaction": "ScBr3 + Al(C2H5)3 → Sc(C2H5)Br2 + Al(C2H5)2Br", "what": "Exchange of ligands in the gas: Br on Sc changes places with C2H5 on the Al of Al(C2H5)3.", "about": "One reaction of two uncharged molecules in the gas. The first is a precursor for atomic layer or chemical vapour deposition, a fragment of one or the product of its earlier exchanges, and the other a co-reactant, etchant, by-product or radical that it may meet. Such reactions run where doses overlap, and are only analogues of those on a surface. The reaction was listed by rule, so the same pair may react faster in another way, and its molecules may never have been made. Each is taken as a monomer, though some, such as BH3 and many of Al's, dimerise. Formulas show which atoms are joined, and no multiple bonds.", "method": {"program": "PySCF 2.15.1, in Gaussian basis sets with density fitting. Elements beyond Kr have scalar-relativistic core potentials, and lighter ones no relativity.", "search": "The learned potential OrbMol-v2 searched each molecule's shapes, conformers and spins. It sought the path from random guesses with the bonds half made, and by drawing the free molecules together, and followed each saddle down on both sides. Isomers of one complex are taken to interconvert freely.", "structures": "The lowest few forms of each molecule and the lowest path's saddles were relaxed in ωB97X-D3(BJ), in def2-TZVP with def2-SVP on C and H. So were that path's intermediates, and the reactants' complex and the deepest one where the potential binds them by over 34 kJ/mol, in one whole spin. That functional also gave the harmonic vibrations (by finite differences), the dipoles, the Mayer bond orders and the Hirshfeld charges, whose free atoms are spherical, spin-restricted Hartree–Fock ones.", "energies": "Single points on those structures in def2-TZVPD, with no counterpoise correction. ωB97M-V is the main method, and each molecule has the spin that is lowest in it. Open shells are unrestricted, and so is a singlet saddle, pair's complex or molecule with a partly filled d shell, where ωB97X-D3(BJ) finds that lower. Those states were tested for stability only in that functional, from which the others start. The d⁰ molecules of Cr, Ru and Os were tested too, unless a doubt says otherwise, but are taken as open shells only where all four functionals prefer that by 8 kJ/mol or more, since exact exchange favours it. Other singlet molecules are restricted and untested. r²SCAN has no exact exchange, and usually puts barriers too low. Spin–orbit coupling is left out, but for the levels of free O, OH and halogen atoms, which are from separate first-order PBE0 runs in our DFT code.", "CCSD(T)": "On restricted Hartree–Fock orbitals with a frozen core, in def2-TZVPP, plus MP2's change on going to def2-QZVPP. It isn't extrapolated to a complete basis. Transition metals' outer s and p shells, and the d shells of Ga to Br and In to I, are correlated in these valence bases with no counterpoise correction, which overbinds their saddles and complexes (by up to 26 kJ/mol, or 39%, in a few tests in MP2).", "thermal_terms": "Ideal gases at 1 bar, of rigid rotors with unscaled harmonic vibrations, each in one conformer. The entropy of modes under about 100 cm⁻¹ is damped by Grimme's formula. All the methods share these terms.", "rates": "Transition-state theory from the free reactants over each saddle, with Eckart's tunnelling. That is in series with their meeting, as hard spheres 5 Å across, and with the products' parting, by detailed balance with such a meeting (or for a single product, with its falling apart at kT/h). They're forward rates, in the limit of high pressure, with any complex in a steady state. An error of 10 kJ/mol changes one eightfold at 300 °C. The shared entropies' error can be tenfold too, and isn't in the spread."}, "known_errors": ["Against measurements on small molecules, ωB97M-V missed three of our five marks. Its reaction enthalpies are off by 7 kJ/mol on average (8%) in 27 cases with no transition metal, which passed, and by 20 (24%) in 14 with one, which missed. Its 16 rates of abstraction are off threefold on average, which passed. Its 12 other rates are off twentyfold, and their changes between like cases by 106%, which missed. The worst are its only two of transition metals: Ti(NMe2)4 with NH3 is ten million times too slow, for no known reason, and Fe(CO)4 with H2, which changes spin, 20,000 times too fast. Its 20 activation energies are off by 7 kJ/mol (42%), which missed. In that order CCSD(T), which lacks that Ti case, is off by 6%, 16%, elevenfold, eightfold and 21%. Four more cases have no calculated rate. Nearly all the rates are of silanes and germanes, and none is of Mo, W, Ru, Rh or Ir, nor of an exchange between centres, a silylation, an addition to an oxo or a transfer of O.", "In 47 random cases with a rate, most of them small, a separate search from other random starts gave one over ten times higher in 1 (2%), by 300,000 times, and over ten times lower in 2.", "DFT refines only the potential's lowest saddle for a stage, unless that fails. "], "molecules": {"ScBr3": {"spin": "singlet", "reacting_bonds": ["Sc–Br 2.41 Å, order 1.12"], "charges_e": ["Sc +0.59"], "dipole_D": 0.01, "symmetry_number": 6}, "Al(C2H5)3": {"spin": "singlet", "reacting_bonds": ["Al–C 1.96 Å, order 1.03"], "charges_e": ["Al +0.57"], "dipole_D": 0.0, "symmetry_number": 3}, "Sc(C2H5)Br2": {"spin": "singlet", "reacting_bonds": ["Sc–C 2.11 Å, order 1.02"], "charges_e": ["Sc +0.55"], "dipole_D": 3.17, "symmetry_number": 1}, "Al(C2H5)2Br": {"spin": "singlet", "reacting_bonds": ["Al–Br 2.27 Å, order 1.12"], "charges_e": ["Al +0.54"], "dipole_D": 2.27, "symmetry_number": 2}}, "reaction_enthalpy_at_298_K_kJ_mol": {"ωB97M-V": 16.0, "PW6B95-D3(BJ)": 18.4, "PBE0-D3(BJ)": 18.0, "r²SCAN-D4": 17.8, "CCSD(T)": 19.2, "range": "3.2 kJ/mol, 18% of their mean size", "signs": "agree"}, "of_which_zero_point_kJ_mol": -1.7, "reaction_entropy_at_298_K_J_mol_K": 17.0, "ωB97M-V_reaction_free_energy_at_1_bar_kJ_mol": {"100 °C": 9.6, "200 °C": 7.6, "300 °C": 5.6, "400 °C": 3.5}, "paths": [{"whole_spin": "singlet", "tries": 100, "path": "The lowest found. A lower one may exist.", "stages": [{"no_barrier": "On the potential the free reactants can fall together into an intermediate with both the old and the new bonds with no barrier. ωB97X-D3(BJ) single points at 24 places on that approach, from +6 to -193 kJ/mol over those molecules in their lowest spins, show none over 4 kJ/mol, though one between two of them wouldn't show, and that functional and basis tend to bind more than ωB97M-V does."}, {"no_barrier": "On the potential the free products can fall together into an intermediate with both the old and the new bonds with no barrier. ωB97X-D3(BJ) single points at 23 places on that approach, from +3 to -217 kJ/mol over those molecules in their lowest spins, show none over 4 kJ/mol, though one between two of them wouldn't show, and that functional and basis tend to bind more than ωB97M-V does."}], "lowest_complexes_found": [{"what": "an intermediate with both the old and the new bonds", "enthalpy_over_the_free_reactants_at_298_K_kJ_mol": {"ωB97M-V": -149.9, "PW6B95-D3(BJ)": -157.2, "PBE0-D3(BJ)": -157.9, "r²SCAN-D4": -152.6, "range": "8.0 kJ/mol, 5% of their mean size", "signs": "agree"}, "entropy_at_298_K_J_mol_K": -191.3, "parting": ["Sc–Br 2.54 Å, order 0.74", "Al–C 2.10 Å, order 0.57"], "forming": ["Sc–C 2.28 Å, order 0.56", "Al–Br 2.49 Å, order 0.48"], "other_bonds_between_the_two": ["Sc–C 2.59 Å, order 0.20", "Sc–H 2.20 Å, order 0.13"], "charge_on_the_first_reactants_atoms_e": -0.12}]}], "rates": {"no_saddle": "The methods enter only by the reaction's free energy, so their agreement says nothing of the rate's error.", "°C": [100, 200, 300, 400], "log10_rate_constant_cm3_per_molecule_and_s": {"ωB97M-V": [-11.0, -10.5, -10.2, -10.0], "PW6B95-D3(BJ)": [-11.3, -10.7, -10.3, -10.1], "PBE0-D3(BJ)": [-11.3, -10.7, -10.3, -10.1], "r²SCAN-D4": [-11.2, -10.7, -10.3, -10.1], "CCSD(T)": [-11.4, -10.8, -10.4, -10.1], "range": [0.4, 0.3, 0.2, 0.1]}, "ωB97M-V_log10_chance_per_collision": [-1.4, -0.9, -0.7, -0.5], "ωB97M-V_limited_at_300_°C_by": "the products' parting, so this is only a ceiling, and the need to line up can make the real rate far lower"}, "doubts": ["Some of these results are doubtful; see the notes after them."], "notes_on_the_results": {"doubts": ["At 100 °C and 1 bar a complex's free energy in ωB97M-V is 78 kJ/mol under both the free reactants' and the products'. So once collisions have cooled it the pair can be held there, and the products may come far more slowly than this rate, which counts only free reactants."]}, "run_times": ["search over shapes, conformers and spins, with the learned potential OrbMol-v2, 4 runs (4 to 22 atoms): 17 to 98 s each on 4 vCPUs (AMD EPYC, Intel Xeon).", "ωB97X-D3(BJ) relaxations and vibrations, and single points in four functionals, in PySCF, 4 runs (4 to 22 atoms): 132 to 856 s each on 8 vCPUs (AMD EPYC).", "search for a reaction's path, with the learned potential OrbMol-v2 (26 atoms): 731 s on 16 vCPUs (AMD EPYC).", "ωB97X-D3(BJ) single points along a path, in PySCF, 2 runs (26 atoms): 1,124 to 1,304 s each on 16 vCPUs (AMD EPYC).", "ωB97X-D3(BJ) relaxation of a complex, its vibrations, and single points in four functionals, in PySCF, 2 runs (26 atoms): 5,717 to 6,476 s each on 16 vCPUs (AMD EPYC).", "CCSD(T) in a triple-zeta basis, and MP2 in that and a quadruple-zeta one, in PySCF (4 atoms): 346 s on 8 vCPUs (AMD EPYC).", "CCSD(T) in a triple-zeta basis, and MP2 in that and a quadruple-zeta one, in PySCF (22 atoms): 1,993 s on 32 vCPUs (AMD EPYC).", "CCSD(T) in a triple-zeta basis, and MP2 in that and a quadruple-zeta one, in PySCF, 2 runs (10 to 16 atoms): 808 to 1,607 s each on 16 vCPUs (AMD EPYC)."]}